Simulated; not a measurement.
{"series": "Single impacts of H on Si(100)-(2×1), with one Br on each dimer atom, along the normal, aimed at a point 0.1 Å from the highest Si atom", "what_changes": "the impact's energy", "about": "These values are gathered from the members' own records, and the series may have further members that aren't given here. A pair of members is compared in the methods that have both. The methods disagree on it if two put it in opposite orders, each by more than any stated margin, and it's otherwise too close to tell if one is within that margin. Signs are counted likewise. A percentage is null where the mean size is within the margin. Agreement between methods doesn't show that they're right.", "quantities": [{"quantity": "the share of its energy that the projectile takes away, in %", "methods_and_checks": ["Each value is from one trajectory of a neutral atom into a slab at rest, by Born–Oppenheimer dynamics in VASP in the functional that is named. It hasn't been checked against measurements. The periodic cells are small, which can change what leaves and the damage. Such cells were tested against much larger ones with Ar, on a learned potential. Where either cell lost an atom off its top, both lost as many in about 70%. The counts of broken bonds differed by 28% of their mean. Bonds are judged by distance."], "members": [{"member": "5 eV", "note": "In r²SCAN: The H stays, and once relaxed lies 0.4 Å beneath the host's top, bonded to 2 Si (1.64 to 1.65 Å). Nothing leaves within 144 fs. Once relaxed, atoms of the slab that have moved by over 1 Å: none. The furthest move is 0.52 Å. Bonds between its remaining atoms that are broken: 1 Si–Si. New ones: none. Its own record lists a doubt.", "r²SCAN": 0.0}, {"member": "25 eV", "note": "In r²SCAN: The H is reflected, and keeps 22.52 eV (90.1% of its energy). Nothing else leaves within 101 fs. No bond is left broken or new. Its own record lists a doubt.", "r²SCAN": 90.1}]}, {"quantity": "the projectile's greatest depth beneath the host's highest atom, in Å", "methods_and_checks": ["Each value is from one trajectory of a neutral atom into a slab at rest, by Born–Oppenheimer dynamics in VASP in the functional that is named. It hasn't been checked against measurements."], "members": [{"member": "5 eV", "note": "Its own record lists a doubt.", "r²SCAN": 3.38}, {"member": "25 eV", "note": "Its own record lists a doubt.", "r²SCAN": -0.5}]}, {"quantity": "the greatest kinetic energy of any of the slab's atoms, in eV", "methods_and_checks": ["Each value is from one trajectory of a neutral atom into a slab at rest, by Born–Oppenheimer dynamics in VASP in the functional that is named. It hasn't been checked against measurements."], "members": [{"member": "5 eV", "note": "Its own record lists a doubt.", "r²SCAN": 0.34}, {"member": "25 eV", "note": "Its own record lists a doubt.", "r²SCAN": 1.77}]}, {"quantity": "the potential energy at the step with the greatest force on the projectile, in eV", "methods_and_checks": ["Single points in VASP on structures from one r²SCAN trajectory for each member, counted from the slab at rest and the projectile far away. All the methods share those structures, and what an impact leaves is partly chance, so their agreement doesn't make a jump between members a trend. No such energy has been checked against a measurement."], "members": [{"member": "5 eV", "note": "Its own record lists a doubt.", "r²SCAN": 4.04, "r²SCAN+rVV10": 3.99, "PBEsol": 3.69, "RPBE": 4.13}, {"member": "25 eV", "note": "Its own record lists a doubt.", "r²SCAN": 16.85, "r²SCAN+rVV10": 16.83, "PBEsol": 16.65, "RPBE": 17.0}], "agreement": {"margin": 0.2, "all methods": {"on_each_member's_sign": {"agree": 2, "disagree": 0}, "on_each_pair's_order": {"agree": 1, "disagree": 0}}, "r²SCAN+rVV10 against r²SCAN": {"on_each_member's_sign": {"agree": 2, "disagree": 0}, "on_each_pair's_order": {"agree": 1, "disagree": 0}, "mean_difference": -0.035, "mean_absolute_difference_as_percent_of_the_mean_size": 0.3, "mean_absolute_difference_in_changes_between_members_as_percent_of_their_mean_size": 0.2}, "PBEsol against r²SCAN": {"on_each_member's_sign": {"agree": 2, "disagree": 0}, "on_each_pair's_order": {"agree": 1, "disagree": 0}, "mean_difference": -0.275, "mean_absolute_difference_as_percent_of_the_mean_size": 2.6, "mean_absolute_difference_in_changes_between_members_as_percent_of_their_mean_size": 1.2}, "RPBE against r²SCAN": {"on_each_member's_sign": {"agree": 2, "disagree": 0}, "on_each_pair's_order": {"agree": 1, "disagree": 0}, "mean_difference": 0.12, "mean_absolute_difference_as_percent_of_the_mean_size": 1.1, "mean_absolute_difference_in_changes_between_members_as_percent_of_their_mean_size": 0.5}}}]}